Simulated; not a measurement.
{"formula": "LiBePO4", "space_group": "R3", "property": "Bader charges", "method": {"name": "r²SCAN, with Bader's analysis of the density", "program": "our DFT code", "known_error": "In our tests on over 100 crystals, our DFT code's and VASP's mean charges of an element differed by 0.01 e in the median, and by about 0.3 e at most, in perchlorates, where our DFT code's match a calculation with all the electrons."}, "notes": ["A Bader charge is not an oxidation state: in a salt it's usually smaller, and in an alloy it also counts how the atoms share the space.", "Our own script averages the atoms' charges, and gives any maximum of the density on a bond between two like atoms of a non-metal or metalloid to those atoms.", "The remaining notes are on the crystal's structure and ground state.", "The gap in r²SCAN is typically 20 to 30% too narrow, by our tests."], "values": {"mean_charges_e": {"Li": 0.9, "Be": 1.78, "P": 3.91, "O": -1.65}, "mean_basin_volumes_Å3": {"Li": 3.0, "Be": 1.4, "P": 2.7, "O": 15.1}}, "structure": {"cell": {"a": 12.862, "c": 8.535}, "sites": [["Li", "9b", 0.0147, 0.207, 0], ["Li", "9b", 0.1421, 0.6856, 0.1576], ["Be", "9b", 0.0048, 0.203, 0.6648], ["Be", "9b", 0.1389, 0.6863, 0.83], ["P", "9b", 0.019, 0.2148, 0.3313], ["P", "9b", 0.1337, 0.67, 0.4961], ["O", "9b", 0.001, 0.3495, 0.9975], ["O", "9b", 0.0075, 0.6554, 0.4978], ["O", "9b", 0.0605, 0.1956, 0.4931], ["O", "9b", 0.0915, 0.2123, 0.8069], ["O", "9b", 0.1027, 0.2184, 0.2], ["O", "9b", 0.1934, 0.1364, 0.987], ["O", "9b", 0.2072, 0.7513, 0.3603], ["O", "9b", 0.218, 0.1085, 0.3012]], "relaxed_in": "r²SCAN", "starting_structure": "a guess, made by putting other elements into another crystal's structure, and relaxing or resizing it with learned potentials"}, "ground_state": {"method": "r²SCAN", "program": "our DFT code", "energy_above_hull_meV_per_atom": 0, "magnetic_order": "none"}, "run_times": {"this_property": ["Our DFT code, r²SCAN single point with Bader charges (42 atoms, 5×5×5 k-mesh): 46 s on 16 vCPUs (Intel Xeon)."]}}